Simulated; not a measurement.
{"series": "Adsorption of compounds of Hf on bare CoSi₂(111), ending in a Si–Co–Si trilayer", "what_changes": "the ligands", "about": "These values are gathered from the members' own records, and the series may have further members that aren't given here. A pair of members is compared in the methods that have both. The methods disagree on it if two put it in opposite orders, each by more than any stated margin, and it's otherwise too close to tell if one is within that margin. Signs are counted likewise. A percentage is null where the mean size is within the margin. Agreement between methods doesn't show that they're right.", "quantities": [{"quantity": "adsorption energy, in eV", "methods_and_checks": ["Plane-wave PAW DFT, with one adsorbate in a periodic slab's cell. A learned potential proposed the poses, r²SCAN+rVV10 relaxed the best, and the other functionals took its lowest structure, which they relaxed again on metals and left as it was elsewhere, so another form may be lower in them. Each value is for the lowest structure found in which the adsorbate stays whole, counted from the clean slab and the free adsorbate, and is negative for binding. A member that reacted in every start, or in effect in its lowest structure, is missing. Reactions weren't searched for and no barrier was calculated, so a member with no remark on a lower product may be only metastable too. Members can also differ in their cell, as each one's coverage shows, and unlike surfaces in their slab's thickness and in how fully they're ended."], "members": [{"member": "HfCl4", "note": "0.9 per nm²; Hf bonded to the surface's Co at 2.63 Å; the search also met a lower product of a reaction, at -1.61 eV in r²SCAN+rVV10; its class is unchecked against measurements", "r²SCAN+rVV10": -1.16, "rev-vdW-DF2": -0.89, "vdW-DF2": -0.23}, {"member": "HfI4", "note": "0.9 per nm²; Hf bonded to the surface's Co at 2.54 Å; the search also met a lower product of a reaction, at -2.88 eV in r²SCAN+rVV10; its class is unchecked against measurements", "r²SCAN+rVV10": -2.42, "rev-vdW-DF2": -2.03}, {"member": "Hf(NMe2)4", "note": "0.9 per nm²; N bonded to the surface's Si at 1.87 Å; its class is unchecked against measurements", "r²SCAN+rVV10": -3.88, "rev-vdW-DF2": -3.28, "vdW-DF2": -1.29}, {"member": "HfCp(NMe2)3", "note": "0.9 per nm²; N bonded to the surface's Si at 1.87 Å, with 4 Hf–C bonds much stretched; its class is unchecked against measurements; its own record has a doubt", "r²SCAN+rVV10": -2.66, "rev-vdW-DF2": -2.16, "vdW-DF2": -0.47}, {"member": "Hf(NEtMe)4", "note": "0.9 per nm²; N bonded to the surface's Si at 1.87 Å; its class is unchecked against measurements", "r²SCAN+rVV10": -3.65, "rev-vdW-DF2": -3.08, "vdW-DF2": -1.0}], "agreement": {"margin": 0.05, "all methods": {"on_each_member's_sign": {"agree": 5, "disagree": 0}, "on_each_pair's_order": {"agree": 10, "disagree": 0}}, "rev-vdW-DF2 against r²SCAN+rVV10": {"on_each_member's_sign": {"agree": 5, "disagree": 0}, "on_each_pair's_order": {"agree": 10, "disagree": 0}, "mean_difference": 0.466, "mean_absolute_difference_as_percent_of_the_mean_size": 16.9, "mean_absolute_difference_in_changes_between_members_as_percent_of_their_mean_size": 12.6}, "vdW-DF2 against r²SCAN+rVV10": {"on_each_member's_sign": {"agree": 4, "disagree": 0}, "on_each_pair's_order": {"agree": 6, "disagree": 0}, "mean_difference": 2.09, "mean_absolute_difference_as_percent_of_the_mean_size": 73.7, "mean_absolute_difference_in_changes_between_members_as_percent_of_their_mean_size": 60.8}}}]}